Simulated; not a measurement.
{"formula": "Ra5SrSe6", "space_group": "C2/m", "property": "Bader charges", "method": {"name": "r²SCAN+rVV10, with Bader's analysis of the density", "program": "our DFT code", "known_error": "In our tests on over 100 crystals, our DFT code's and VASP's mean charges of an element differed by 0.01 e in the median, and by about 0.3 e at most, in perchlorates, where our DFT code's match a calculation with all the electrons."}, "notes": ["A Bader charge is not an oxidation state: in a salt it's usually smaller, and in an alloy it also counts how the atoms share the space.", "Our own script averages the atoms' charges, and gives any maximum of the density on a bond between two like atoms of a non-metal or metalloid to those atoms.", "The values leave out spin–orbit coupling.", "The remaining notes are on the crystal's structure and ground state.", "Nearly all the compounds of Ra from which the hull is built are copies of like elements' compounds, so a missing competing phase is likelier than usual.", "The gap in r²SCAN+rVV10 is typically 20 to 30% too narrow, by our tests.", "With spin–orbit coupling a gap in r²SCAN+rVV10 is usually too narrow, so it needn't be nearer the real one than the gap without."], "structure": {"cell": {"a": 8.231, "b": 14.25, "c": 8.222, "beta": 109.51}, "sites": [["Ra", "2a", 0, 0, 0], ["Ra", "4g", 0, 0.3322, 0], ["Ra", "4h", 0, 0.1663, 0.5], ["Sr", "2d", 0, 0.5, 0.5], ["Se", "4i", 0.2607, 0, 0.7433], ["Se", "8j", 0.2412, 0.3396, 0.7425]], "relaxed_in": "r²SCAN+rVV10", "starting_structure": "a guess, made by putting other elements into another crystal's structure, with its cell estimated from like compounds, by learned potentials and a fit to DFT's volumes"}, "values": {"mean_charges_e": {"Ra": 1.47, "Sr": 1.54, "Se": -1.48}, "mean_basin_volumes_Å3": {"Ra": 33.0, "Sr": 21.2, "Se": 44.7}}, "ground_state": {"method": "r²SCAN+rVV10", "program": "our DFT code", "energy_above_hull_meV_per_atom": 18, "magnetic_order": "none"}, "run_times": {"this_property": ["Our DFT code, r²SCAN+rVV10 single point with Bader charges (12 atoms, 100 k-points): 16 s on 16 vCPUs (Intel Xeon)."]}}